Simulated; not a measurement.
{"formula": "Ta10Ga6N", "space_group": "P-31m", "property": "orbital make-up of the electronic states", "method": {"name": "r²SCAN, with Löwdin's projections of the states", "program": "our DFT code", "known_error": "In our tests on 61 crystals, our DFT code and VASP agreed within 0.05 eV on a centre and 1 point on a share nine times in ten, but another choice of orbitals often changes a share by 10 to 60% of itself, and typically moves a centre by 0.1 eV, or by 0.3 for an early metal's d and 0.7 for a metal's p."}, "notes": ["Our DFT code projects the states on free atoms' orbitals, made orthogonal by Löwdin's method, and our own script averages over energy, so counts and shares are approximate.", "A shell's centre is the mean energy of the middle 80% of its filled states, over all its element's atoms, and its marks are the means around their 10% and 90% points. Its count includes its share of the bonds, so a formally empty shell has one too.", "What a shell has below the lowest energy that is counted, as in the 2s bands of N, O and F, is left out, so its count can be short.", "Energies are from the Fermi level, and states are counted down to −12 eV, or −17 for Ga 4s. A shell may have gaps between its marks, so its centre is a mean and needn't be a level. Weight in a distant band can pull a mark far out, and the centre too.", "Densities of states are of both spins, and are converged to about 5%, except beside narrow peaks and in dips. Those at the Fermi level are averaged over about 0.1 eV, so beside a steep edge they take in its tail.", "The rest of the states lies in shells that aren't named, such as most elements' outer s, or in no orbital, as between the atoms. Most metals' empty p shells aren't projected on, so their neighbours' counts and shares take in part of that weight.", "These states are calculated without spin–orbit coupling, which would split Ta 5d."], "structure": {"cell": {"a": 7.675, "c": 5.238}, "sites": [["Ta", "2c", "1/3", "2/3", 0], ["Ta", "2d", "1/3", "2/3", 0.5], ["Ta", "6k", 0.2348, 0, 0.249], ["Ga", "6k", 0.4025, 0, 0.7455], ["N", "1a", 0, 0, 0]], "relaxed_in": "r²SCAN", "starting_structure": "a guess, made by putting other elements into another crystal's structure, and relaxing or resizing it with learned potentials"}, "values": {"filled_shells": {"Ta 5d": {"electrons_per_atom": 3.9, "centre_eV": -2.42, "lower_mark_eV": -6.0, "upper_mark_eV": -0.6}, "Ga 4s": {"electrons_per_atom": 1.0, "centre_eV": -7.4, "lower_mark_eV": -9.4, "upper_mark_eV": -3.7}, "Ga 4p": {"electrons_per_atom": 2.4, "centre_eV": -3.15, "lower_mark_eV": -6.8, "upper_mark_eV": -1.1}, "N 2p": {"electrons_per_atom": 4.0, "centre_eV": -6.1, "lower_mark_eV": -7.3, "upper_mark_eV": -3.7}}, "states_at_the_fermi_level_per_eV_per_atom": 0.31, "mean_states_per_eV_per_atom_in_ranges_from_the_fermi_level": {"−1.5 to 0 eV": 0.6, "−0.3 to 0 eV": 0.51, "0 to 0.3 eV": 0.29, "0 to 1.5 eV": 0.38}, "shares_at_the_fermi_level_percent": {"Ta 5d": 87, "Ga 4p": 7, "Ga 4s": 1, "the rest": 5}, "states_at_the_fermi_level_per_eV_per_atom_of_its_element": {"Ta 5d": 0.47, "Ga 4s": 0.006, "Ga 4p": 0.063, "N 2p": 0.015}}, "ground_state": {"method": "r²SCAN", "program": "our DFT code", "energy_above_hull_meV_per_atom": 0, "magnetic_order": "none"}, "notes_on_the_results": {"notes": ["Within 1.5 eV of the Fermi level the density of states, per eV and atom and averaged over about 0.1 eV, is highest (0.86) at −1.20 eV. It stays above half of that from −2.83 to −0.78 eV, which reaches beyond those 1.5 eV. Within 1.5 eV of the Fermi level it is lowest (0.24) at +0.60 eV."]}, "run_times": {"this_property": ["Our DFT code, r²SCAN single point with density of states (17 atoms, 252 k-points, 1,300-point k-mesh for the density of states): 36 s on 16 vCPUs (AMD EPYC)."]}}